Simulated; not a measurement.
{"reaction": "HCl + cyclo[OSiH2OSiH2] → HOSiH2OSiH2Cl", "site": "cyclo[OSiH2OSiH2] stands for a siloxane ring of two Si. The surface is silica.", "what": "Exchange, which opens the ring. It breaks H–Cl and Si–O, and makes H–O and Si–Cl.", "about": "In area-selective deposition, unwanted growth often starts at a few sites or flaws of the surface that should stay bare. This is one first reaction at such a site, of a precursor, a fragment of one, an inhibitor, a co-reactant or a by-product. The second reactant is a small molecule that stands for one site of a surface, and its other groups only cap the bonds that would go on into the solid. It's free in the gas, so it lacks the solid's stiffness, crowding and neighbouring sites, and a cap that bends round and binds can set a value or a trend. Each molecule is taken as a monomer, though some dimerise, as many of Al's do. The entropies and rates are those of two free molecules, so they don't give a chance of sticking to a surface. The reaction was listed by rule, so the same pair may react faster in another way, and its molecules may never have been made. A complex may be held by a cap, and needn't be the lowest. Formulas show which atoms were joined at the start, and no multiple bonds.", "method": {"program": "PySCF 2.15.1, in Gaussian basis sets with density fitting. Elements beyond Kr have scalar-relativistic core potentials, and lighter ones no relativity.", "search": "The learned potential OrbMol-v2 searched each molecule's shapes, conformers and spins. It sought the path from random guesses with the bonds half made, and by drawing the free molecules together, and followed each saddle down on both sides. Isomers of one complex are taken to interconvert freely.", "structures": "The lowest few forms of each molecule and the lowest path's saddles were relaxed in ωB97X-D3(BJ), in def2-TZVP with def2-SVP on C and H. So were that path's intermediates, and the reactants' complex and the deepest one where the potential binds them by over 34 kJ/mol, in one whole spin. That functional also gave the harmonic vibrations (by finite differences), the dipoles, the Mayer bond orders and the Hirshfeld charges, whose free atoms are spherical, spin-restricted Hartree–Fock ones.", "energies": "Single points on those structures in def2-TZVPD, with no counterpoise correction. ωB97M-V is the main method, and each molecule has the spin that is lowest in it. Open shells are unrestricted, and so is a singlet saddle, pair's complex or molecule with a partly filled d shell, where ωB97X-D3(BJ) finds that lower. Those states were tested for stability only in that functional, from which the others start. The d⁰ molecules of Cr, Ru and Os were tested too, unless a doubt says otherwise, but are taken as open shells only where all four functionals prefer that by 8 kJ/mol or more, since exact exchange favours it. Other singlet molecules are restricted and untested. r²SCAN has no exact exchange, and usually puts barriers too low. Spin–orbit coupling is left out, but for the levels of free O, OH and halogen atoms, which are from separate first-order PBE0 runs in our DFT code.", "CCSD(T)": "On restricted Hartree–Fock orbitals with a frozen core, in def2-TZVPP, plus MP2's change on going to def2-QZVPP. It isn't extrapolated to a complete basis. Transition metals' outer s and p shells, and the d shells of Ga to Br and In to I, are correlated in these valence bases with no counterpoise correction, which overbinds their saddles and complexes (by up to 26 kJ/mol, or 39%, in a few tests in MP2).", "thermal_terms": "Ideal gases at 1 bar, of rigid rotors with unscaled harmonic vibrations, each in one conformer. The entropy of modes under about 100 cm⁻¹ is damped by Grimme's formula. All the methods share these terms.", "rates": "Transition-state theory from the free reactants over each saddle, with Eckart's tunnelling. That is in series with their meeting, as hard spheres 5 Å across, and with the products' parting, by detailed balance with such a meeting (or for a single product, with its falling apart at kT/h). They're forward rates, in the limit of high pressure, with any complex in a steady state. An error of 10 kJ/mol changes one eightfold at 300 °C. The shared entropies' error can be tenfold too, and isn't in the spread."}, "known_errors": ["Against measurements on small molecules, ωB97M-V missed three of our five marks. Its reaction enthalpies are off by 7 kJ/mol on average (8%) in 27 cases with no transition metal, which passed, and by 20 (24%) in 14 with one, which missed. Its 16 rates of abstraction are off threefold on average, which passed. Its 12 other rates are off twentyfold, and their changes between like cases by 106%, which missed. The worst are its only two of transition metals: Ti(NMe2)4 with NH3 is ten million times too slow, for no known reason, and Fe(CO)4 with H2, which changes spin, 20,000 times too fast. Its 20 activation energies are off by 7 kJ/mol (42%), which missed. In that order CCSD(T), which lacks that Ti case, is off by 6%, 16%, elevenfold, eightfold and 21%. Four more cases have no calculated rate. Nearly all the rates are of silanes and germanes, and none is of Mo, W, Ru, Rh or Ir, nor of an exchange between centres, a silylation, an addition to an oxo or a transfer of O.", "In 47 random cases with a rate, most of them small, a separate search from other random starts gave one over ten times higher in 1 (2%), by 300,000 times, and over ten times lower in 2.", "DFT refines only the potential's lowest saddle for a stage, unless that fails. ", "No site's model was checked against a measurement on a surface. So a small difference between two sites may be chance."], "molecules": {"HCl": {"spin": "singlet", "reacting_bonds": ["H–Cl 1.28 Å, order 0.99"], "dipole_D": 1.26, "symmetry_number": 1}, "cyclo[OSiH2OSiH2]": {"spin": "singlet", "reacting_bonds": ["Si–O 1.68 Å, order 1.06"], "charges_e": ["Si +0.50"], "dipole_D": 0.0, "symmetry_number": 4}, "HOSiH2OSiH2Cl": {"spin": "singlet", "reacting_bonds": ["H–O 0.96 Å, order 0.93", "Si–Cl 2.07 Å, order 1.09"], "charges_e": ["Si +0.44"], "dipole_D": 0.84, "symmetry_number": 1}}, "the_parted_bond_in_the_product": "H–Cl 2.95 Å, order 0.00", "reaction_enthalpy_at_298_K_kJ_mol": {"ωB97M-V": -118.7, "PW6B95-D3(BJ)": -115.1, "PBE0-D3(BJ)": -123.6, "r²SCAN-D4": -122.3, "CCSD(T)": -118.2, "range": "8.5 kJ/mol, 7% of their mean size", "signs": "agree"}, "of_which_zero_point_kJ_mol": 12.5, "reaction_entropy_at_298_K_J_mol_K": -97.2, "ωB97M-V_reaction_free_energy_at_1_bar_kJ_mol": {"100 °C": -81.6, "200 °C": -70.7, "300 °C": -59.7, "400 °C": -48.8}, "paths": [{"whole_spin": "singlet", "tries": 192, "path": "The lowest found. A lower one may exist.", "stages": [{"saddle_between": "the reactants' complex and the product, by descents in DFT", "imaginary_mode_cm-1": "672i", "enthalpy_over_the_free_reactants_at_298_K_kJ_mol": {"ωB97M-V": 36.1, "PW6B95-D3(BJ)": 33.9, "PBE0-D3(BJ)": 24.5, "r²SCAN-D4": 24.8, "CCSD(T)": 44.7, "range": "20.2 kJ/mol, 62% of their mean size", "signs": "agree"}, "of_which_zero_point_kJ_mol": 1.8, "entropy_at_298_K_J_mol_K": -130.4, "parting": ["H–Cl 1.66 Å, order 0.44", "Si–O 1.77 Å, order 0.80"], "forming": ["H–O 1.12 Å, order 0.53", "Si–Cl 2.58 Å, order 0.48"], "charge_on_the_first_reactants_atoms_e": -0.13, "structure_Å": "Cl 0.00 0.00 0.00; H -0.56 1.30 0.86; O -1.14 2.23 0.64; Si -2.01 3.70 0.54; H -1.15 4.85 0.89; H -3.24 3.65 1.36; O -2.19 3.41 -1.06; Si -1.34 1.92 -1.09; H -0.17 2.14 -1.95; H -2.33 0.90 -1.47"}]}], "rates": {"°C": [100, 200, 300, 400], "log10_rate_constant_cm3_per_molecule_and_s": {"ωB97M-V": [-18.2, -17.0, -16.2, -15.6], "PW6B95-D3(BJ)": [-17.9, -16.7, -16.0, -15.4], "PBE0-D3(BJ)": [-16.5, -15.7, -15.1, -14.7], "r²SCAN-D4": [-16.6, -15.7, -15.1, -14.7], "CCSD(T)": [-19.4, -17.9, -17.0, -16.3], "range": [2.9, 2.2, 1.9, 1.6]}, "ωB97M-V_log10_chance_per_collision": [-8.8, -7.7, -6.9, -6.4], "ωB97M-V_limited_at_300_°C_by": "a saddle", "ωB97M-V_tunnelling_factor_at_the_highest_saddle": [1.3, 1.2, 1.1, 1.1]}, "doubts": ["Some of these results are doubtful; see the notes after them."], "notes_on_the_results": {"doubts": ["On the potential the singlet saddle's descent towards the products stops in a strained form, about 135 kJ/mol over them. The way between the two wasn't sought, so the barrier may be higher."]}, "run_times": ["search over shapes, conformers and spins, with the learned potential OrbMol-v2, 3 runs (2 to 10 atoms): 10 to 40 s each on 4 vCPUs (AMD EPYC).", "ωB97X-D3(BJ) relaxations and vibrations, and single points in four functionals, in PySCF (2 atoms): 8 s on 4 vCPUs (AMD EPYC).", "ωB97X-D3(BJ) relaxations and vibrations, and single points in four functionals, in PySCF, 2 runs (8 to 10 atoms): 87 to 369 s each on 8 vCPUs (AMD EPYC).", "search for a reaction's path, with the learned potential OrbMol-v2, 2 runs (10 atoms): 176 to 202 s each on 16 vCPUs (AMD EPYC, Intel Xeon).", "ωB97X-D3(BJ) saddle search and vibrations, and single points in four functionals, in PySCF (10 atoms): 545 s on 8 vCPUs (AMD EPYC).", "CCSD(T) in a triple-zeta basis, and MP2 in that and a quadruple-zeta one, in PySCF, 3 runs (8 to 10 atoms): 163 to 446 s each on 8 vCPUs (AMD EPYC).", "CCSD(T) in a triple-zeta basis, and MP2 in that and a quadruple-zeta one, in PySCF (2 atoms): 4 s on 4 vCPUs (AMD EPYC)."]}